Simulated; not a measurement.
{"series": "Paramagnetic pairs with In on a site of Ga in β-Ga₂O₃, at the charge -1", "what_changes": "its partner (a small v is a vacancy)", "about": "These values are gathered from the members' own records, and the series may have further members that aren't given here. A pair of members is compared in the methods that have both. The methods disagree on it if two put it in opposite orders, each by more than any stated margin, and it's otherwise too close to tell if one is within that margin. Signs are counted likewise. A percentage is null where the mean size is within the margin. Agreement between methods doesn't show that they're right.", "quantities": [{"quantity": "the principal hyperfine coupling of ⁶⁹Ga, for the shell and along the axis where it's largest in HSE06, in MHz", "methods_and_checks": ["These are calculated by DFT in VASP, in HSE06, a dielectric-dependent PBE0, r²SCAN and PBEsol, all at HSE06's static structure, with no spin–orbit coupling. Even in the hybrids, a small isotropic part can be off by tens of per cent or more for that reason, as each record's tests on radicals show. Each cell has one k-point. For the same spin density a coupling goes as 1/S. Against measured couplings, HSE06's median error in size was 7% for nuclei other than transition-metal guests' own, which passed our check, and 39% for those, which missed it: d³ and d⁵ ions were too small, and the d⁷ and d⁸ ions of Co, Ni and Cu too large."], "members": [{"member": "Fe_Ga, S = 2", "note": "on site 2 of Ga's 2 kinds (6 O at a mean 2.00 Å in the crystal) and site 2 of Ga's 2 kinds (6 O at a mean 2.00 Å in the crystal). In PBEsol this coupling differs between the one k-point and a mesh by 20% of the larger. In r²SCAN its spin has another shape than in HSE06, and is probably another state's.", "HSE06": 10.4, "DD-PBE0": 10.1, "r²SCAN": -13.4, "PBEsol": 11.4}, {"member": "Li_Ga, S = 1/2", "note": "on site 1 of Ga's 2 kinds (4 O at a mean 1.84 Å in the crystal) and site 2 of Ga's 2 kinds (6 O at a mean 2.00 Å in the crystal)", "HSE06": -72.8, "DD-PBE0": -72.3, "r²SCAN": -73.7, "PBEsol": -69.7}, {"member": "O_i, S = 1/2", "note": "on site 2 of Ga's 2 kinds (6 O at a mean 2.00 Å in the crystal); never the lowest charge", "HSE06": -81.4, "DD-PBE0": -82.3, "r²SCAN": -75.6, "PBEsol": -61.2}, {"member": "v_Ga, S = 1", "note": "on site 1 of Ga's 2 kinds (4 O at a mean 1.84 Å in the crystal) and site 2 of Ga's 2 kinds (6 O at a mean 2.00 Å in the crystal)", "HSE06": -44.3, "DD-PBE0": -44.0, "r²SCAN": -47.0, "PBEsol": -47.0}], "agreement": {"margin": 1.0, "all methods": {"on_each_member's_sign": {"agree": 3, "disagree": 1}, "on_each_pair's_order": {"agree": 5, "disagree": 1}}, "DD-PBE0 against HSE06": {"on_each_member's_sign": {"agree": 4, "disagree": 0}, "on_each_pair's_order": {"agree": 6, "disagree": 0}, "mean_difference": -0.1, "mean_absolute_difference_as_percent_of_the_mean_size": 1.0, "mean_absolute_difference_in_changes_between_members_as_percent_of_their_mean_size": 1.6}, "r²SCAN against HSE06": {"on_each_member's_sign": {"agree": 3, "disagree": 1}, "on_each_pair's_order": {"agree": 6, "disagree": 0}, "mean_difference": -5.4, "mean_absolute_difference_as_percent_of_the_mean_size": 15.9, "mean_absolute_difference_in_changes_between_members_as_percent_of_their_mean_size": 29.8}, "PBEsol against HSE06": {"on_each_member's_sign": {"agree": 4, "disagree": 0}, "on_each_pair's_order": {"agree": 5, "disagree": 1}, "mean_difference": 5.4, "mean_absolute_difference_as_percent_of_the_mean_size": 12.9, "mean_absolute_difference_in_changes_between_members_as_percent_of_their_mean_size": 23.3}}}, {"quantity": "the principal hyperfine coupling of ¹⁷O, for the shell and along the axis where it's largest in HSE06, in MHz", "methods_and_checks": ["These are calculated by DFT in VASP, in HSE06, a dielectric-dependent PBE0, r²SCAN and PBEsol, all at HSE06's static structure, with no spin–orbit coupling. Even in the hybrids, a small isotropic part can be off by tens of per cent or more for that reason, as each record's tests on radicals show. Each cell has one k-point. For the same spin density a coupling goes as 1/S. Against measured couplings, HSE06's median error in size was 7% for nuclei other than transition-metal guests' own, which passed our check, and 39% for those, which missed it: d³ and d⁵ ions were too small, and the d⁷ and d⁸ ions of Co, Ni and Cu too large."], "members": [{"member": "Fe_Ga, S = 2", "note": "on site 2 of Ga's 2 kinds (6 O at a mean 2.00 Å in the crystal) and site 2 of Ga's 2 kinds (6 O at a mean 2.00 Å in the crystal). In r²SCAN its spin has another shape than in HSE06, and is probably another state's.", "HSE06": -15.9, "DD-PBE0": -15.8, "r²SCAN": -18.3, "PBEsol": -18.5}, {"member": "Li_Ga, S = 1/2", "note": "on site 1 of Ga's 2 kinds (4 O at a mean 1.84 Å in the crystal) and site 2 of Ga's 2 kinds (6 O at a mean 2.00 Å in the crystal)", "HSE06": -308.0, "DD-PBE0": -312.0, "r²SCAN": -327.0, "PBEsol": -197.0}, {"member": "O_i, S = 1/2", "note": "on site 2 of Ga's 2 kinds (6 O at a mean 2.00 Å in the crystal); never the lowest charge", "HSE06": -262.0, "DD-PBE0": -264.0, "r²SCAN": -292.0, "PBEsol": -209.0}, {"member": "v_Ga, S = 1", "note": "on site 1 of Ga's 2 kinds (4 O at a mean 1.84 Å in the crystal) and site 2 of Ga's 2 kinds (6 O at a mean 2.00 Å in the crystal)", "HSE06": -159.0, "DD-PBE0": -161.0, "r²SCAN": -181.0, "PBEsol": -121.0}], "agreement": {"margin": 1.0, "all methods": {"on_each_member's_sign": {"agree": 4, "disagree": 0}, "on_each_pair's_order": {"agree": 5, "disagree": 1}}, "DD-PBE0 against HSE06": {"on_each_member's_sign": {"agree": 4, "disagree": 0}, "on_each_pair's_order": {"agree": 6, "disagree": 0}, "mean_difference": -1.98, "mean_absolute_difference_as_percent_of_the_mean_size": 1.1, "mean_absolute_difference_in_changes_between_members_as_percent_of_their_mean_size": 1.3}, "r²SCAN against HSE06": {"on_each_member's_sign": {"agree": 4, "disagree": 0}, "on_each_pair's_order": {"agree": 6, "disagree": 0}, "mean_difference": -18.4, "mean_absolute_difference_as_percent_of_the_mean_size": 9.9, "mean_absolute_difference_in_changes_between_members_as_percent_of_their_mean_size": 8.8}, "PBEsol against HSE06": {"on_each_member's_sign": {"agree": 4, "disagree": 0}, "on_each_pair's_order": {"agree": 5, "disagree": 1}, "mean_difference": 49.9, "mean_absolute_difference_as_percent_of_the_mean_size": 27.5, "mean_absolute_difference_in_changes_between_members_as_percent_of_their_mean_size": 36.3}}}]}